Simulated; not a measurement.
{"series": "Clusters of 6 atoms on bare Si₀.₅Ge₀.₅(100), with buckled dimers (p(2×2))", "what_changes": "the metal", "about": "These values are gathered from the members' own records, and the series may have further members that aren't given here. A pair of members is compared in the methods that have both. The methods disagree on it if two put it in opposite orders, each by more than any stated margin, and it's otherwise too close to tell if one is within that margin. Signs are counted likewise. A percentage is null where the mean size is within the margin. Agreement between methods doesn't show that they're right.", "quantities": [{"quantity": "heaped less flat, for the whole cluster (positive if flat is lower), in eV", "methods_and_checks": ["Slab DFT in our DFT code, on the lowest flat and heaped clusters that a search with learned potentials and DFT found. Each semilocal method relaxed those, and any hybrid's or VASP's values are single points. A positive binding is a gain. One that breaks or much stretches a bond of the slab counts as reacted, and is used only where no other was found, or where most clusters react. A cluster is heaped if an atom sits on top of others, or stands over 1.2 Å above one and clearly further from the slab, so an upright one counts. Any other is called flat, and can be tilted, puckered or even three-dimensional. Either may be a saddle. This method missed our own marks against measurements. In r²SCAN+rVV10, dimers' binding on metals had a median error of 47% (0.09 eV; always guessing the measured median gives 34%), too strong in 6 of 14, with the right sign in 10 of 11 changes over 0.1 eV. Lone atoms' binding, nearly all on metals, had a median error of 26% (0.53 eV; always guessing the measured median gives 15%), too strong in 21 of 26, with the right sign in 48 of 62 changes over 0.1 eV. Whether the flat cluster of six is the lower gave the observed wetting in 50 of 59 pairs, and wrongly said 'wets' in 9 and 'does not wet' in 0, while guessing that metals alone are wetted gets 50. No nitride, silica or passivated face was among these. The search can miss a form's lowest cluster, and the slab, its mesh or a sheet's cell can be too small. A search of twice the effort from another seed, on 25 random pairs whose surface mostly stays intact, ended over 0.1 eV lower for 8 of 129 structures and as much higher for 1 (by at most 1.2 eV, or 11% of that one's binding against free atoms). It found 6 forms that the first hadn't, and missed 3. With a denser mesh (and a metal one layer thicker) or a wider sheet, the binding per atom of 12 clusters of four against free atoms moved by at most 0.09 eV (2%). Heaped less flat moved by at most 0.11 eV (10% of its mean size), but for one case whose new search missed the lowest heap, by 2.0 eV."], "members": [{"member": "Cu", "note": "Its heaped form reaches 2.8 Å deeper than the flat one, into the surface or a hollow of it, and so isn't a mound on top. Its own record lists doubts.", "r²SCAN+rVV10": 0.25, "PBEsol": 0.05, "HSE06+D3(BJ)": 0.33}, {"member": "Mo", "note": "Its flat form's atoms differ in height by 1.3 Å, so that form isn't a level layer. Its heaped form reaches 2.1 Å deeper than the flat one, into the surface or a hollow of it, and so isn't a mound on top. A reacted structure lies 1.2 eV lower in r²SCAN+rVV10. Its own record lists doubts.", "r²SCAN+rVV10": -1.54, "PBEsol": -2.01, "rev-vdW-DF2": -1.64, "HSE06+D3(BJ)": -1.77}], "agreement": {"margin": 0.05, "all methods": {"on_each_member's_sign": {"agree": 1, "disagree": 0, "too_close_to_tell": 1}, "on_each_pair's_order": {"agree": 1, "disagree": 0}}, "PBEsol against r²SCAN+rVV10": {"on_each_member's_sign": {"agree": 1, "disagree": 0, "too_close_to_tell": 1}, "on_each_pair's_order": {"agree": 1, "disagree": 0}, "mean_difference": -0.335, "mean_absolute_difference_as_percent_of_the_mean_size": 37.4, "mean_absolute_difference_in_changes_between_members_as_percent_of_their_mean_size": 15.1}, "HSE06+D3(BJ) against r²SCAN+rVV10": {"on_each_member's_sign": {"agree": 2, "disagree": 0}, "on_each_pair's_order": {"agree": 1, "disagree": 0}, "mean_difference": -0.075, "mean_absolute_difference_as_percent_of_the_mean_size": 17.3, "mean_absolute_difference_in_changes_between_members_as_percent_of_their_mean_size": 17.3}}}, {"quantity": "binding per atom, against lone adatoms, in eV", "methods_and_checks": ["Slab DFT in our DFT code, on the lowest flat and heaped clusters that a search with learned potentials and DFT found. Each semilocal method relaxed those, and any hybrid's or VASP's values are single points. A positive binding is a gain. One that breaks or much stretches a bond of the slab counts as reacted, and is used only where no other was found, or where most clusters react. A cluster is heaped if an atom sits on top of others, or stands over 1.2 Å above one and clearly further from the slab, so an upright one counts. Any other is called flat, and can be tilted, puckered or even three-dimensional. Either may be a saddle. This method missed our own marks against measurements. In r²SCAN+rVV10, dimers' binding on metals had a median error of 47% (0.09 eV; always guessing the measured median gives 34%), too strong in 6 of 14, with the right sign in 10 of 11 changes over 0.1 eV. Lone atoms' binding, nearly all on metals, had a median error of 26% (0.53 eV; always guessing the measured median gives 15%), too strong in 21 of 26, with the right sign in 48 of 62 changes over 0.1 eV. Whether the flat cluster of six is the lower gave the observed wetting in 50 of 59 pairs, and wrongly said 'wets' in 9 and 'does not wet' in 0, while guessing that metals alone are wetted gets 50. No nitride, silica or passivated face was among these. The search can miss a form's lowest cluster, and the slab, its mesh or a sheet's cell can be too small. A search of twice the effort from another seed, on 25 random pairs whose surface mostly stays intact, ended over 0.1 eV lower for 8 of 129 structures and as much higher for 1 (by at most 1.2 eV, or 11% of that one's binding against free atoms). It found 6 forms that the first hadn't, and missed 3. With a denser mesh (and a metal one layer thicker) or a wider sheet, the binding per atom of 12 clusters of four against free atoms moved by at most 0.09 eV (2%). Heaped less flat moved by at most 0.11 eV (10% of its mean size), but for one case whose new search missed the lowest heap, by 2.0 eV."], "members": [{"member": "Cu", "note": "Its heaped form reaches 2.8 Å deeper than the flat one, into the surface or a hollow of it, and so isn't a mound on top. Its own record lists doubts.", "r²SCAN+rVV10": 0.46, "PBEsol": 0.59, "rev-vdW-DF2": 0.6, "HSE06+D3(BJ)": 0.48}, {"member": "Mo", "note": "Its flat form's atoms differ in height by 1.3 Å, so that form isn't a level layer. Its heaped form reaches 2.1 Å deeper than the flat one, into the surface or a hollow of it, and so isn't a mound on top. A reacted structure lies 1.2 eV lower in r²SCAN+rVV10. Its own record lists doubts.", "r²SCAN+rVV10": 0.67, "rev-vdW-DF2": 0.91, "HSE06+D3(BJ)": 0.87}], "agreement": {"margin": 0.04, "all methods": {"on_each_member's_sign": {"agree": 2, "disagree": 0}, "on_each_pair's_order": {"agree": 1, "disagree": 0}}, "rev-vdW-DF2 against r²SCAN+rVV10": {"on_each_member's_sign": {"agree": 2, "disagree": 0}, "on_each_pair's_order": {"agree": 1, "disagree": 0}, "mean_difference": 0.19, "mean_absolute_difference_as_percent_of_the_mean_size": 33.6, "mean_absolute_difference_in_changes_between_members_as_percent_of_their_mean_size": 47.6}, "HSE06+D3(BJ) against r²SCAN+rVV10": {"on_each_member's_sign": {"agree": 2, "disagree": 0}, "on_each_pair's_order": {"agree": 1, "disagree": 0}, "mean_difference": 0.11, "mean_absolute_difference_as_percent_of_the_mean_size": 19.5, "mean_absolute_difference_in_changes_between_members_as_percent_of_their_mean_size": 85.7}}}, {"quantity": "energy per atom over the bulk metal, in eV", "methods_and_checks": ["Slab DFT in our DFT code, on the lowest flat and heaped clusters that a search with learned potentials and DFT found. Each semilocal method relaxed those, and any hybrid's or VASP's values are single points. A positive binding is a gain. One that breaks or much stretches a bond of the slab counts as reacted, and is used only where no other was found, or where most clusters react. A cluster is heaped if an atom sits on top of others, or stands over 1.2 Å above one and clearly further from the slab, so an upright one counts. Any other is called flat, and can be tilted, puckered or even three-dimensional. Either may be a saddle. This method missed our own marks against measurements. In r²SCAN+rVV10, dimers' binding on metals had a median error of 47% (0.09 eV; always guessing the measured median gives 34%), too strong in 6 of 14, with the right sign in 10 of 11 changes over 0.1 eV. Lone atoms' binding, nearly all on metals, had a median error of 26% (0.53 eV; always guessing the measured median gives 15%), too strong in 21 of 26, with the right sign in 48 of 62 changes over 0.1 eV. Whether the flat cluster of six is the lower gave the observed wetting in 50 of 59 pairs, and wrongly said 'wets' in 9 and 'does not wet' in 0, while guessing that metals alone are wetted gets 50. No nitride, silica or passivated face was among these. The search can miss a form's lowest cluster, and the slab, its mesh or a sheet's cell can be too small. A search of twice the effort from another seed, on 25 random pairs whose surface mostly stays intact, ended over 0.1 eV lower for 8 of 129 structures and as much higher for 1 (by at most 1.2 eV, or 11% of that one's binding against free atoms). It found 6 forms that the first hadn't, and missed 3. With a denser mesh (and a metal one layer thicker) or a wider sheet, the binding per atom of 12 clusters of four against free atoms moved by at most 0.09 eV (2%). Heaped less flat moved by at most 0.11 eV (10% of its mean size), but for one case whose new search missed the lowest heap, by 2.0 eV."], "members": [{"member": "Cu", "note": "Its heaped form reaches 2.8 Å deeper than the flat one, into the surface or a hollow of it, and so isn't a mound on top. Its own record lists doubts.", "r²SCAN+rVV10": 0.59, "PBEsol": 0.56, "rev-vdW-DF2": 0.54}, {"member": "Mo", "note": "Its flat form's atoms differ in height by 1.3 Å, so that form isn't a level layer. Its heaped form reaches 2.1 Å deeper than the flat one, into the surface or a hollow of it, and so isn't a mound on top. A reacted structure lies 1.2 eV lower in r²SCAN+rVV10. Its own record lists doubts.", "r²SCAN+rVV10": 1.47, "PBEsol": 1.38, "rev-vdW-DF2": 1.37}], "agreement": {"margin": 0.04, "all methods": {"on_each_member's_sign": {"agree": 2, "disagree": 0}, "on_each_pair's_order": {"agree": 1, "disagree": 0}}, "PBEsol against r²SCAN+rVV10": {"on_each_member's_sign": {"agree": 2, "disagree": 0}, "on_each_pair's_order": {"agree": 1, "disagree": 0}, "mean_difference": -0.06, "mean_absolute_difference_as_percent_of_the_mean_size": 5.8, "mean_absolute_difference_in_changes_between_members_as_percent_of_their_mean_size": 6.8}, "rev-vdW-DF2 against r²SCAN+rVV10": {"on_each_member's_sign": {"agree": 2, "disagree": 0}, "on_each_pair's_order": {"agree": 1, "disagree": 0}, "mean_difference": -0.075, "mean_absolute_difference_as_percent_of_the_mean_size": 7.3, "mean_absolute_difference_in_changes_between_members_as_percent_of_their_mean_size": 5.7}}}]}